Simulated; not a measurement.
{"material": "Fm-3m NiSi₂(110) on P-4m2 InGaSb₂(100) [zincblende (110)]", "family": "metals on semiconductors and insulators", "design": {"substrate": "InGaSb2", "film": "NiSi2", "fit": 1}, "method": "One abrupt interface between two stoichiometric slabs in vacuum, at 0 K, with the film strained to the substrate. Indices are on the axes of each space group's standard setting. Each crystal was relaxed beforehand in r²SCAN+rVV10 in VASP. The learned potential PET-MAD ranked its faces and endings, and with D3 chose the arrangement, and but for magnetic metals and some other magnets set the film's thinning and inner displacements and each slab's far face, which DFT holds as they are. r²SCAN+rVV10 in our DFT code (PAW, 480 eV, dipole correction) relaxed up to 6 Å on each side of the interface, and the same atoms of each slab alone, for up to three pairs of endings. The values are those of the pair with the highest work of separation less the cost of its two cuts, which is the potential's less what the bare slabs gain in DFT. Band edges are those of the unstrained bulk crystals in HSE06, plus any spin–orbit shift from r²SCAN in VASP, lined up by the atoms' potentials in each slab's middle, and followed to the interface along any field there.", "check_against_measurements": {"summary": "The barriers were compared with published measurements on 249 pairs, whatever face was measured and with a pair's two barriers related by its measured gap, and were 0.45 eV off for electrons and 0.53 for holes (root mean square), with the largest misses on wide gaps. Their differences between two substrates under one metal beat predicting none, though for electrons only narrowly without the gaps of over 5 eV, but those between two metals on one substrate didn't: they were 0.44 eV off against 0.38, though 70% of those measured at 0.2 eV or more had the right sign. The works were compared with those of 62 pairs, mostly from liquid drops on ceramics or glass and then raised by 28% (the median by which the solid metals' calculated surface energies exceed their liquids' measured surface tensions), and were 0.76 J/m² too high on average, most of all on nitrides, SiC and diamond, and their differences were worse than predicting none (1.04 against 0.54 J/m²). The dipole is unchecked. Where two metals' barriers were calculated to differ by 0.65 eV or more, the measured difference was typically a third of that, so a ranking of metals is the calculation's, and may not hold in real contacts. The 25 electron barriers that were calculated at 0.6 eV or less, with 1.5 eV or more for holes, were 0.5 eV too low on average. About a fifth of the library was added after this comparison: most of its magnets, ordered alloys and semimetals, every crystal of over 24 atoms, and those with Pr, Nd or a noble gas. Eleven electron barriers with those metals, seven of them Cr's, were then 0.77 eV off, or 0.43 without Cr on BN, which was 2.2 eV too low. Three more were stopped unfinished.", "properties": {"electron barrier": {"bar": "missed, with an error in a change of substrate of 0.63 eV, against a bar of 0.40 and 1.31 for predicting no change", "least_change_taken_as_resolved": "0.65 eV"}, "hole barrier": {"bar": "missed, with an error in a change of substrate of 0.80 eV, against a bar of 0.40 and 1.71 for predicting no change", "least_change_taken_as_resolved": "0.8 eV"}}, "failed": {"a barrier's change between two metals on one substrate": "an error of 0.44 eV, against a bar of 0.40 and 0.38 for predicting no change", "work of separation": "an error in a change of 1.04 J/m², against a bar of 0.45 and 0.54 for predicting no change"}}, "known_limit": "Against measurements of liquid metals on crystals with a gap, this method's works of separation did worse than predicting no change. They are those of ideal, clean faces, and can be many times the measured ones, above all on diamond, SiC and nitrides.", "warnings": ["Under this face, InGaSb₂'s ordered cell has planes with unlike shares of In and Ga, where a random alloy's are alike. So its bare levels and the values belong to this ordering and ending, and needn't be the alloy's.", "InGaSb₂ is a small ordered cell, which stands for a crystal whose mixed atoms are usually disordered. Its gap and band edges may differ from a random one's by a few tenths of an eV.", "Nothing tests how far the two crystals would react in time, or whether this interface could be grown. Other faces, endings or oxygen contents can give very different values."], "caution": "Some of these results are doubtful; see the notes after them.", "substrate": {"formula": "InGaSb2", "space_group": "P-4m2", "lattice_lengths_A": [4.445, 4.445, 6.388], "face": "(100)", "cells_in_the_ending": 1, "outer_planes_before_relaxing": "InSb, GaSb at 2.2 Å", "on_the_relaxed_bare_face": "each element's outermost atom lies at a depth of 0.0 Å for Sb, 0.7 Å for In and 2.4 Å for Ga", "hse06_gap_eV": 0.11, "r2scan_rvv10_gap_without_spin_orbit_coupling_eV": 0.06, "spin_orbit_coupling_included": true, "bare_ionisation_energy_eV": 4.44, "bare_electron_affinity_eV": 4.33}, "film": {"formula": "NiSi2", "space_group": "Fm-3m", "lattice_lengths_A": [5.375, 5.375, 5.375], "face": "(110)", "cells_in_the_ending": 1, "outer_planes_before_relaxing": "NiSi₂, NiSi₂ at 1.9 Å", "on_the_relaxed_bare_face": "each element's outermost atom lies at a depth of 0.0 Å for Si and 0.1 Å for Ni", "note": "The lattice lengths are the unstrained crystal's, and the bare levels the strained film's.", "bare_work_function_eV": 4.81}, "fit": "4 cells of NiSi₂(110) on 3 of InGaSb₂(100), with [1-10] along [011], in 85.2 Å² and 144 atoms; the film is strained by +2.9% and +1.3% in the plane and −1.2% along its normal", "values": {"electron_barrier_eV": 0.02, "hole_barrier_eV": 0.09, "work_of_separation_J_per_m2": 1.18, "shortest_distance_across_A": 2.6, "interface_dipole_eV": 0.46}, "standard_errors": {"work_of_separation_J_per_m2": 0.01, "electron_barrier_eV": 0.2, "hole_barrier_eV": 0.2, "interface_dipole_eV": 0.21, "shortest_distance_across_A": 0.08}, "definitions": {"electron_barrier_eV": "The substrate's conduction edge less the Fermi level.", "hole_barrier_eV": "The Fermi level less the substrate's valence edge.", "work_of_separation_J_per_m2": "The energy to part the interface into two relaxed slabs, with the film still strained.", "shortest_distance_across_A": "The shortest distance between an atom of the substrate and one of the film.", "interface_dipole_eV": "How far joining raises the film's levels against the substrate's, from where a common vacuum level puts them.", "standard_errors": "Rough allowances for tied endings, a field in a slab, charge in r²SCAN's bands or a semimetal's gap on the k-mesh. They aren't statistical, and leave out the method's own error."}, "search": ["the learned potential PET-MAD, with D3's dispersion, relaxed 32 placings of 2 pairs of endings, and has a work of separation of 1.13 J/m² for this one", "InGaSb₂ ends, before relaxing and in one cell of its face, in InSb, GaSb at 2.2 Å", "NiSi₂ ends, before relaxing and in one cell of its face, in NiSi₂, NiSi₂ at 1.9 Å", "InGaSb₂'s indices are on its ordered cell's axes, and its (100) is the (110) face of its parent zincblende"], "other_endings": ["in the same DFT with InGaSb₂ ending in GaSb, InSb at 2.2 Å, which ranks 0.02 J/m² behind: electron barrier 0.03 eV, hole barrier 0.08 eV, dipole +0.31 eV and work of separation 1.16 J/m², with a bare ionisation energy of 4.59 eV for InGaSb₂ and Ni–Ga nearest across (its joined cell's furthest atom, of Ga, moved 0.49 Å; less sure, for charge in r²SCAN's own bands)", "another pair of endings ties with the first, in this ranking or in the potential's alone, so its values could have come first"], "bonding": "shortest distance across 2.60 Å (Ni–In, the film's atom first); contacts within 1.17 times their covalent radii and 0.7 Å of both atoms' shortest: Ni–In 2.3 per nm² at 2.60–2.63 Å, Ni–Sb 2.3 per nm² at 2.61–2.65 Å, Si–In 4.7 per nm² at 2.68–2.86 Å, Si–Sb 2.3 per nm² at 2.69–2.80 Å", "structure": {"cell_A": [[4.445, 6.388, 0.0], [-8.889, 6.388, 0.0], [0.0, 0.0, 48.0]], "symbols": "Ga Sb In Sb Ga Sb In Sb Ga Sb In Sb Ga Sb In Sb Ga Sb In Sb Ga Sb In Sb Ga Sb In Sb Ga Sb In Sb Ga Sb In Sb Ga Sb In Sb Ga Sb In Sb Ga Sb In Sb Ga Sb In Sb Ga Sb In Sb Ga Sb In Sb Ni Si Si Ni Si Si Ni Si Si Ni Si Si Ni Si Si Ni Si Si Ni Si Si Ni Si Si Ni Si Si Ni Si Si Ni Si Si Ni Si Si Ni Si Si Ni Si Si Ni Si Si Ni Si Si Ni Si Si Ni Si Si Ni Si Si Ni Si Si Ni Si Si Ni Si Si Ni Si Si Ni Si Si Ni Si Si Ni Si Si Ni Si Si Ni Si Si", "substrate_atoms": 60, "positions_from_the_learned_potential_A": [[-2.23, 9.15, 7.94], [-4.45, 7.95, 7.08], [-4.44, 6.47, 9.51], [-2.22, 11.12, 9.68], [-2.22, 9.58, 11.84], [-4.44, 8.1, 11.84], [-4.44, 6.39, 14.06], [-2.22, 11.07, 14.06], [-2.22, 9.58, 16.29], [-4.44, 8.1, 16.29], [-4.44, 6.39, 18.51], [-2.22, 11.07, 18.51], [-2.22, 9.58, 20.73], [-4.44, 8.1, 20.73], [-4.41, 6.39, 22.94], [-2.21, 11.13, 22.92], [-2.17, 9.72, 25.15], [-4.38, 8.26, 25.04], [-4.26, 6.73, 27.33], [-6.51, 4.86, 27.33], [-6.67, 9.15, 7.94], [-0.0, 1.56, 7.08], [0.0, 0.08, 9.51], [2.22, 4.74, 9.68], [2.22, 3.19, 11.84], [0.0, 1.71, 11.84], [0.0, 0.0, 14.06], [2.22, 4.68, 14.06], [2.22, 3.19, 16.29], [0.0, 1.71, 16.29], [0.0, 0.0, 18.51], [2.22, 4.68, 18.51], [2.22, 3.19, 20.73], [0.0, 1.71, 20.73], [4.41, 6.37, 22.94], [2.19, 4.66, 22.95], [2.15, 3.1, 25.12], [-0.04, 1.61, 25.22], [4.39, 6.35, 27.5], [2.0, 4.64, 27.23], [-2.23, 2.76, 7.94], [-0.0, 7.95, 7.08], [0.0, 6.47, 9.51], [-2.22, 4.74, 9.68], [-2.22, 3.19, 11.84], [-0.0, 8.1, 11.84], [-0.0, 6.39, 14.06], [-2.22, 4.68, 14.06], [-2.22, 3.19, 16.29], [-0.0, 8.1, 16.29], [-0.0, 6.39, 18.51], [-2.22, 4.68, 18.51], [-2.22, 3.19, 20.73], [-0.0, 8.1, 20.73], [-0.01, 6.38, 22.95], [-2.22, 4.66, 22.99], [-2.23, 3.1, 25.17], [-0.05, 8.13, 25.16], [-0.17, 6.64, 27.5], [-2.13, 4.53, 27.47], [1.07, 4.07, 40.8], [3.35, 4.84, 40.92], [-3.43, 9.7, 40.92], [-4.49, 10.45, 38.9], [-4.51, 8.09, 39.05], [2.2, 3.24, 39.05], [1.07, 4.07, 37.14], [3.26, 4.9, 37.13], [-3.35, 9.62, 37.13], [-4.49, 10.45, 35.28], [-4.5, 8.08, 35.28], [2.19, 3.24, 35.28], [1.03, 4.09, 33.4], [3.22, 4.93, 33.45], [-3.31, 9.6, 33.46], [-4.49, 10.46, 31.72], [-4.53, 8.11, 31.61], [2.21, 3.22, 31.58], [1.26, 3.96, 29.68], [-5.48, 11.21, 29.72], [-3.49, 9.67, 29.67], [-3.37, 7.27, 40.8], [-1.1, 8.03, 40.92], [1.02, 6.5, 40.92], [-0.05, 7.26, 38.9], [-0.07, 4.9, 39.05], [-2.24, 6.43, 39.05], [-3.38, 7.26, 37.14], [-1.18, 8.09, 37.13], [1.1, 6.43, 37.13], [-0.04, 7.26, 35.28], [-0.06, 4.89, 35.28], [-2.25, 6.44, 35.28], [-3.35, 7.24, 33.42], [-1.15, 8.07, 33.39], [1.06, 6.45, 33.39], [-0.05, 7.26, 31.52], [-0.02, 4.86, 31.42], [-2.26, 6.47, 31.46], [-3.54, 7.35, 29.76], [-1.29, 8.12, 29.6], [1.24, 6.41, 29.76], [-1.15, 0.88, 40.8], [1.12, 1.65, 40.92], [-5.65, 6.5, 40.92], [-6.71, 7.26, 38.9], [-6.74, 4.9, 39.05], [-0.02, 0.04, 39.05], [-1.16, 0.87, 37.14], [1.04, 1.71, 37.13], [-5.57, 6.43, 37.13], [-6.71, 7.26, 35.28], [-6.73, 4.89, 35.28], [-0.03, 0.05, 35.28], [-1.19, 0.9, 33.43], [1.0, 1.73, 33.46], [-5.53, 6.4, 33.45], [-6.71, 7.26, 31.73], [-6.76, 4.88, 31.59], [0.01, 0.04, 31.64], [-1.01, 0.82, 29.8], [-7.72, 8.01, 29.67], [-5.7, 6.54, 29.78], [-5.6, 4.07, 40.8], [-3.32, 4.84, 40.92], [-1.2, 3.31, 40.92], [-2.27, 4.07, 38.9], [-2.29, 1.7, 39.05], [-4.46, 3.24, 39.05], [-5.6, 4.07, 37.14], [-3.41, 4.9, 37.13], [-1.13, 3.23, 37.13], [-2.27, 4.07, 35.28], [-2.28, 1.69, 35.28], [-4.48, 3.24, 35.28], [-5.57, 4.04, 33.41], [-3.36, 4.87, 33.36], [-1.16, 3.26, 33.38], [-2.25, 4.06, 31.46], [-2.27, 1.71, 31.49], [-0.06, 9.62, 31.44], [-1.3, 10.52, 29.71], [-3.53, 4.95, 29.71], [-1.0, 3.18, 29.58]], "relaxed_positions_A": [[-2.23, 9.15, 7.94], [-4.45, 7.95, 7.08], [-4.44, 6.47, 9.51], [-2.22, 11.12, 9.68], [-2.22, 9.58, 11.84], [-4.44, 8.1, 11.84], [-4.44, 6.39, 14.06], [-2.22, 11.07, 14.06], [-2.22, 9.58, 16.29], [-4.44, 8.1, 16.29], [-4.44, 6.39, 18.51], [-2.22, 11.07, 18.51], [-2.22, 9.58, 20.73], [-4.44, 8.1, 20.73], [-4.39, 6.41, 22.96], [-2.2, 11.15, 22.89], [-2.15, 9.77, 25.13], [-4.38, 8.31, 25.02], [-4.24, 6.84, 27.33], [-6.48, 4.9, 27.33], [-6.67, 9.15, 7.94], [-0.0, 1.56, 7.08], [0.0, 0.08, 9.51], [2.22, 4.74, 9.68], [2.22, 3.19, 11.84], [0.0, 1.71, 11.84], [0.0, 0.0, 14.06], [2.22, 4.68, 14.06], [2.22, 3.19, 16.29], [0.0, 1.71, 16.29], [0.0, 0.0, 18.51], [2.22, 4.68, 18.51], [2.22, 3.19, 20.73], [0.0, 1.71, 20.73], [4.39, 6.36, 22.93], [2.17, 4.65, 22.94], [2.12, 3.07, 25.08], [-0.07, 1.59, 25.2], [4.32, 6.29, 27.48], [1.9, 4.58, 27.2], [-2.23, 2.76, 7.94], [-0.0, 7.95, 7.08], [0.0, 6.47, 9.51], [-2.22, 4.74, 9.68], [-2.22, 3.19, 11.84], [0.0, 8.1, 11.84], [0.0, 6.39, 14.06], [-2.22, 4.68, 14.06], [-2.22, 3.19, 16.29], [0.0, 8.1, 16.29], [0.0, 6.39, 18.51], [-2.22, 4.68, 18.51], [-2.22, 3.19, 20.73], [0.0, 8.1, 20.73], [-0.01, 6.39, 22.96], [-2.22, 4.66, 22.98], [-2.23, 3.14, 25.18], [-0.05, 8.14, 25.16], [-0.16, 6.69, 27.53], [-2.13, 4.58, 27.49], [1.07, 4.06, 40.85], [3.35, 4.82, 40.97], [-3.42, 9.68, 40.97], [-4.49, 10.44, 38.95], [-4.51, 8.08, 39.11], [2.2, 3.22, 39.11], [1.07, 4.05, 37.2], [3.26, 4.89, 37.18], [-3.35, 9.61, 37.18], [-4.49, 10.44, 35.33], [-4.5, 8.07, 35.33], [2.19, 3.23, 35.33], [1.03, 4.07, 33.44], [3.24, 4.91, 33.49], [-3.32, 9.59, 33.5], [-4.49, 10.45, 31.77], [-4.52, 8.11, 31.64], [2.22, 3.21, 31.6], [1.27, 3.95, 29.7], [-5.47, 11.17, 29.74], [-3.52, 9.68, 29.67], [-3.37, 7.25, 40.85], [-1.1, 8.02, 40.97], [1.02, 6.49, 40.97], [-0.04, 7.25, 38.95], [-0.07, 4.88, 39.11], [-2.24, 6.42, 39.11], [-3.38, 7.25, 37.2], [-1.18, 8.08, 37.18], [1.1, 6.41, 37.18], [-0.04, 7.25, 35.33], [-0.06, 4.87, 35.33], [-2.25, 6.42, 35.33], [-3.33, 7.23, 33.47], [-1.13, 8.05, 33.42], [1.05, 6.44, 33.42], [-0.04, 7.25, 31.54], [-0.02, 4.84, 31.43], [-2.26, 6.45, 31.47], [-3.54, 7.34, 29.79], [-1.32, 8.15, 29.61], [1.27, 6.38, 29.77], [-1.15, 0.86, 40.85], [1.13, 1.63, 40.97], [-5.65, 6.49, 40.97], [-6.71, 7.25, 38.95], [-6.73, 4.88, 39.11], [-0.02, 0.03, 39.11], [-1.15, 0.86, 37.2], [1.04, 1.69, 37.18], [-5.57, 6.41, 37.18], [-6.71, 7.25, 35.33], [-6.72, 4.87, 35.33], [-0.03, 0.04, 35.33], [-1.19, 0.89, 33.49], [1.02, 1.7, 33.5], [-5.54, 6.4, 33.49], [-6.7, 7.25, 31.75], [-6.75, 4.87, 31.61], [0.01, 0.04, 31.67], [-0.97, 0.78, 29.81], [-7.68, 7.99, 29.67], [-5.7, 6.53, 29.77], [-5.59, 4.06, 40.85], [-3.32, 4.82, 40.97], [-1.2, 3.29, 40.97], [-2.27, 4.05, 38.95], [-2.29, 1.69, 39.11], [-4.46, 3.22, 39.11], [-5.6, 4.05, 37.2], [-3.4, 4.89, 37.18], [-1.12, 3.22, 37.18], [-2.26, 4.05, 35.33], [-2.28, 1.68, 35.33], [-4.47, 3.23, 35.33], [-5.56, 4.03, 33.46], [-3.35, 4.85, 33.39], [-1.18, 3.25, 33.4], [-2.26, 4.04, 31.49], [-2.23, 1.68, 31.5], [-0.08, 9.61, 31.46], [-1.32, 10.54, 29.72], [-3.56, 4.95, 29.73], [-0.97, 3.13, 29.58]], "largest_force_eV_per_A": 0.028}, "notes_on_the_results": {"warnings": ["r²SCAN inverts InGaSb₂'s bands, at least with spin–orbit coupling, so its shifts are those of its p and s levels at Γ, which were told apart once beforehand. Its edges are less sure for that.", "The Fermi level has reached r²SCAN's own conduction band, whose carriers hold it back, so the barriers are less sure. The edges are read just behind the relaxed atoms."]}, "run_times": ["structure search with the learned potential PET-MAD and D3 (144 atoms): 209 s on 16 vCPUs (AMD EPYC).", "r²SCAN+rVV10 potentials and edges of a bulk crystal in our DFT code (4 atoms): 4 s on 16 vCPUs (AMD EPYC).", "HSE06 band edges of a bulk crystal in our DFT code (4 atoms): 6 s on 16 vCPUs (AMD EPYC).", "r²SCAN+rVV10 relaxation of a slab in our DFT code, 5 runs (60 to 144 atoms): 45 to 465 s each on 16 vCPUs (AMD EPYC).", "r²SCAN+rVV10 single point of a slab in our DFT code, 5 runs (60 to 144 atoms): 63 to 950 s each on 16 vCPUs (AMD EPYC, Intel Xeon)."]}